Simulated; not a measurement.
{"formula": "Cs2Li2TiS4", "space_group": "P4_2/mcm", "property": "orbital make-up of the electronic states", "method": {"name": "r²SCAN+rVV10, with Löwdin's projections of the states", "program": "our DFT code", "known_error": "In our tests on 61 crystals, our DFT code and VASP agreed within 0.05 eV on a centre and 1 point on a share nine times in ten, but another choice of orbitals often changes a share by 10 to 60% of itself, and typically moves a centre by 0.1 eV, or by 0.3 for an early metal's d and 0.7 for a metal's p."}, "notes": ["Our DFT code projects the states on free atoms' orbitals, made orthogonal by Löwdin's method, and our own script averages over energy, so counts and shares are approximate.", "A shell's centre is the mean energy of the middle 80% of its filled states, over all its element's atoms, and its marks are the means around their 10% and 90% points. Its count includes its share of the bonds, so a formally empty shell has one too.", "Energies are from the valence-band top, and states are counted down to −17 eV. A shell may have gaps between its marks, so its centre is a mean and needn't be a level. Weight in a distant band can pull a mark far out, and the centre too.", "The shares of the highest filled and the lowest empty state are means over any states that are degenerate with them. Those within 0.3 eV can differ, since a flatter band nearby can outweigh that state.", "The rest of the states lies in shells that aren't named, such as most elements' outer s, or in no orbital, as between the atoms. Most metals' empty p shells aren't projected on, so their neighbours' counts and shares take in part of that weight.", "The empty d shell of Cs isn't projected on, so the other atoms' shares take in part of that weight.", "These states are calculated without spin–orbit coupling, which would split Cs 5p.", "The remaining notes are on the crystal's structure and ground state.", "The gap in r²SCAN+rVV10 is typically 20 to 30% too narrow, by our tests."], "structure": {"cell": {"a": 5.978, "c": 13.423}, "sites": [["Cs", "4i", 0.27, 0.27, 0], ["Li", "4e", 0, 0.5, 0.25], ["Ti", "2b", 0, 0, 0.25], ["S", "8o", 0.222, 0.222, 0.3435]], "relaxed_in": "r²SCAN+rVV10", "starting_structure": "a guess, made by putting other elements into another crystal's structure, and relaxing or resizing it with learned potentials"}, "values": {"filled_shells": {"Cs 5p": {"electrons_per_atom": 6.0, "centre_eV": -7.69, "lower_mark_eV": -8.0, "upper_mark_eV": -7.4}, "Ti 3d": {"electrons_per_atom": 2.7, "centre_eV": null, "lower_mark_eV": null, "upper_mark_eV": -1.4}, "S 3p": {"electrons_per_atom": 5.0, "centre_eV": -1.48, "lower_mark_eV": -2.3, "upper_mark_eV": -0.5}}, "shares_within_0.3_eV_of_the_valence_band_top_percent": {"S 3p": 98, "Ti 3d": 1, "the rest": 2}, "shares_within_0.3_eV_of_the_conduction_band_bottom_percent": {"Ti 3d": 73, "S 3p": 15, "the rest": 11}, "shares_of_the_highest_filled_state_percent": {"S 3p": 98, "Ti 3d": 1, "the rest": 1}, "shares_of_the_lowest_empty_state_percent": {"Ti 3d": 73, "S 3p": 11, "the rest": 16}}, "ground_state": {"method": "r²SCAN+rVV10", "program": "our DFT code", "energy_above_hull_meV_per_atom": 0, "magnetic_order": "none"}, "notes_on_the_results": {"notes": ["Part of Ti 3d lies far down, among the s bands, which pull its lower mark down to −5.9 eV, and can pull its centre too, which comes out at −1.76 eV, so neither is given as a value.", "The highest energy at which Cs 5p holds most of the states is −7.26 eV, and the next band begins 4.60 eV above that."]}, "run_times": {"this_property": ["Our DFT code, r²SCAN+rVV10 single point with density of states (18 atoms, 75 k-points, 500-point k-mesh for the density of states): 16 s on 16 vCPUs (AMD EPYC)."]}}